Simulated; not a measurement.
{"film": "amorphous Ga–Zn oxide (Ga:Zn = 5:1)", "defect": "one added Cl", "series": "Added Cl atoms in amorphous Ga–Zn oxide (Ga:Zn = 5:1), from site to site", "method": "Plane-wave PAW DFT in our DFT code, at the one k-point (¼, ¼, ¼) and at the film's own fixed lattice. r²SCAN found the structures, with the middle of a smooth cutoff at 330 eV in the searches and then at 540 eV. HSE06, DD-PBE0 and HISS are single points at those structures, at 510 eV. DD-PBE0 has 1/ε∞ = 0.309 of exact exchange, by the film's calculated ε∞, and HISS is a double range-separated hybrid. An even number of electrons was relaxed without spin, and then tested for a lower magnetic state in r²SCAN, but not in the hybrids. \"HSE06, relaxed\" is no single point, but has each structure converged again in HSE06. At each charge DFT relaxed starting structures about the site. Where a first round of those gave a form of the wanted sort, with an even number of electrons, a learned potential proposed more. The lowest form of that sort was taken, which needn't be the lowest in the cell. Where hops were searched, it then settled, step by step, into any lower minimum that it reaches with its charge kept, either over less than 0.2 eV or, if that minimum is no hop away, by a way no higher than its lowest hop. The film wasn't annealed about it. Only the ion Cl⁻ was searched, between the film's atoms or in the place of an O that it pushes out. The first starts lay within about 3.5 Å of the chosen O, and were followed wherever they relaxed to. A hop moves the defect by over 1.5 Å, or changes which anions are bonded to each other. It keeps its charge all the way, and in r²SCAN has a barrier back of at least 0.15 eV. Ways on which the charge leaves for a band weren't aimed at, and don't count. A move of under 2.5 Å counts only if the ion both loses a metal and gains one. Changing places with an O was hardly searched. A hop may only cross the void that it's in, and leaving that can take several times as much, so the lowest doesn't show how mobile it is. A hop's barrier is r²SCAN's highest saddle over the start, with no zero-point energy or correction for images. Where it has several, those within 0.1 eV of that one were tested too, and some lower ones, as where its prefactor is large. Its rate adds the waiting time over any of them that lengthens the wait by a quarter or more in some method. An untested one may still be the slowest. A rate is along that one way, and counts no time in any minimum but the start. A hop's end may fall further. A single hop may be undone, so these aren't the activation energies of diffusion. Climbing-image nudged elastic bands (NEBs) ran towards the likeliest neighbouring minima. A saddle was sought at each hump, and any that converged was relaxed down both sides, until saddles, or NEBs with no hump, joined the two ends, or a few rounds had run. The lowest hops found are given, with each sort of end in turn. Rates are from harmonic transition-state theory with quantum modes and no thermal expansion, times Skodje and Truhlar's tunnelling factor for a parabolic barrier. A prefactor is one saddle's rate divided by exp(−barrier/kT), so it includes the zero-point energy, which the barrier leaves out. Every method's rate has r²SCAN's prefactor, in which any other mode within 15 cm⁻¹ of zero counts as 15. The modes are the whole cell's, at the lower cutoff. Structures and charges are r²SCAN's. A way that was still unjoined after a few rounds of NEBs was dropped, unless those put it under every joined hop, in which case more were run. In, Ga and Zn count as bonded to O, F or N within 2.65, 2.35 and 2.5 Å, and to Cl within 0.35 more. Two anions are bonded within 2.1 Å, or 2.3 with Cl. A metal's count of O leaves out an added O₂. Its bond to O is broken or made if it passes that length by 0.15 Å on both sides.", "film's_making": "The film is modelled by 8 cubic, periodic and stoichiometric cells of 174 atoms, with no surface and no hydrogen of their own. A learned potential cooled each from a melt, at 10 K/ps from 1,900 to 700 K, at no pressure. r²SCAN relaxed the cells to zero pressure, though a cube keeps a shear stress of about 1 GPa, and aged them: it put a vacancy (neutral, and +2) or a proton at each O, or a hydride beside each metal atom, relaxed, undid that and relaxed again, and kept any form that was over 0.04 eV lower with no O–O or metal–metal bond. A wider search can still find lower ones. A sputtered or ALD film isn't made so, and its structure may differ.", "known_errors": "At 14 sites of seven such defects in two compositions, r²SCAN's search was repeated with about twice the starts and paths. Two, of F and Cl in an O's place, found lower starts and hadn't ended. Of the others' 14 lowest barriers, eight stayed within 0.05 eV, and six fell, by 3 to 23%, so a lower hop is often missed. Converged again in cells four times as large, in r²SCAN at the lower cutoff, 13 barriers moved by 0.06 eV (root mean square; 4% of their mean), and one of them by about 20%. Another, which moves 26 atoms, didn't converge there. At the same structures, 94 r²SCAN barriers, none of them O₂'s, differed in VASP by 0.05 eV (root mean square; 4% of their mean), and the oxide ion's by 9%. Against the RPA at the same structures, 131 barriers of F, Cl, N₂ and the oxide ion differed by 8% in r²SCAN, 4% in HSE06, 5% in DD-PBE0 and 14% in HISS (root mean squares, over their mean of 1.3 eV). These defects' prefactors weren't tested, and nor was the harmonic approximation.", "lab_check": "We know of no measured barrier or rate that is surely this defect's, so these values are unchecked.", "cell": {"atoms": "Ga60 Zn12 O102", "side_Å": 12.8, "film's_density_g/cm³": 5.2}, "site": "cell 8, site 132, an O that was chosen at random, apart from its cell's others", "charges": [{"charge": "−1", "start": {"it_is": "a chloride ion", "its_anions": [{"atom": "Cl", "its_metals_(and_how_many_O_each_has)": "Zn at 2.26 Å (3 O), Ga at 2.49 Å (4 O), Zn at 2.76 Å (4 O)", "Bader_charge_e": -0.65}]}, "search": "21 relaxations at neighbouring places, 17 NEBs and 14 saddles, some of which may be the same", "hops": [{"hop": "Cl moves to another place", "its_move_Å": 3.67, "its_metals": {"kept": "none", "lost": "GaZn2", "gained": "Ga2Zn"}, "saddles_on_the_way": 1, "film's_change": {"furthest_move": "Cl by 3.67 Å", "move_over_0.5_Å": "1 Cl, 4 O and 1 Ga", "bonds_broken": "2 Ga–O and 2 Zn–O", "bonds_made": "2 Ga–O and 2 Zn–O"}, "saddle": {"its_unstable_mode_moves_most": "Cl", "its_anions": [{"atom": "Cl", "its_metals_(and_how_many_O_each_has)": "Ga at 2.56 Å (4 O)", "Bader_charge_e": -0.73}], "atoms_within_3.5_Å_of_the_moving_Cl_xyz": "Cl 0.00 0.00 0.00; Ga -2.26 1.05 0.56; O -1.23 2.48 -0.05; O 0.40 -2.70 0.56; O -2.72 -0.60 -0.19; Ga 2.02 -1.85 0.74; O 2.76 -0.06 0.77; Ga 2.69 0.68 -0.95; Zn 0.26 -1.01 -2.87; O 2.10 -0.60 -2.14; O 1.76 2.21 -1.36; Ga -0.94 -2.46 1.81; Ga 2.20 1.16 2.10; Ga 0.05 3.05 -1.29; O 1.39 2.64 1.46", "imaginary_wavenumber_cm⁻¹": 92}, "end": {"it_is": "a chloride ion", "its_anions": [{"atom": "Cl", "its_metals_(and_how_many_O_each_has)": "Ga at 2.41 Å (4 O), Ga at 2.50 Å (4 O), Zn at 2.75 Å (4 O)", "Bader_charge_e": -0.69}]}, "end_over_the_start_eV": {"r²SCAN": 0.48, "HSE06": 0.54, "DD-PBE0": 0.63, "HISS": 0.73, "HSE06, relaxed": 0.54}, "barrier_eV": {"r²SCAN": 1.03, "HSE06": 1.09, "DD-PBE0": 1.17, "HISS": 1.23, "HSE06, relaxed": 1.08}, "barrier's_range_across_methods": {"eV": 0.2, "percent_of_their_mean": 18}, "zero-point_change_eV": -0.08, "rates": {"100 °C": {"prefactor_THz": 4300.0, "log10_of_the_rate_per_second": {"r²SCAN": 1.7, "HSE06": 0.9, "DD-PBE0": -0.2, "HISS": -1.0, "HSE06, relaxed": 1.1}, "range_in_decades": 2.7}, "250 °C": {"prefactor_THz": 3300.0, "log10_of_the_rate_per_second": {"r²SCAN": 5.6, "HSE06": 5.0, "DD-PBE0": 4.2, "HISS": 3.6, "HSE06, relaxed": 5.1}, "range_in_decades": 1.9}, "400 °C": {"prefactor_THz": 3000.0, "log10_of_the_rate_per_second": {"r²SCAN": 7.7, "HSE06": 7.3, "DD-PBE0": 6.7, "HISS": 6.2, "HSE06, relaxed": 7.4}, "range_in_decades": 1.5}}, "notes": ["Its prefactor is unusually large, as the modes are much softer at the saddle. The harmonic rate may be too high."]}, {"hop": "Cl moves to another place", "its_move_Å": 2.9, "its_metals": {"kept": "Zn", "lost": "GaZn", "gained": "Ga"}, "saddles_on_the_way": 1, "film's_change": {"furthest_move": "Cl by 2.90 Å", "move_over_0.5_Å": "1 Cl, 2 O, 1 Zn and 1 Ga", "bonds_broken": "2 Ga–O and 1 Zn–O", "bonds_made": "1 Ga–O and 1 Zn–O"}, "saddle": {"its_unstable_mode_moves_most": "Cl", "its_anions": [{"atom": "Cl", "its_metals_(and_how_many_O_each_has)": "Zn at 2.24 Å (3 O), Ga at 2.53 Å (4 O), Ga at 2.59 Å (5 O)", "Bader_charge_e": -0.62}], "atoms_within_3.5_Å_of_the_moving_Cl_xyz": "Cl 0.00 0.00 0.00; Zn 1.57 1.44 -0.68; Ga -1.32 0.81 -2.01; Ga 1.06 -1.68 1.67; O -0.25 2.25 -1.36; O -0.63 -2.41 0.91; O 2.42 -1.23 0.40; O -2.70 0.72 -0.79; O 1.65 0.01 2.65; O -0.86 1.32 2.73; O -0.13 -0.07 -3.22", "imaginary_wavenumber_cm⁻¹": 75}, "end": {"it_is": "a chloride ion", "its_anions": [{"atom": "Cl", "its_metals_(and_how_many_O_each_has)": "Zn at 2.31 Å (3 O), Ga at 2.32 Å (4 O)", "Bader_charge_e": -0.64}]}, "end_over_the_start_eV": {"r²SCAN": 1.68, "HSE06": 1.64, "DD-PBE0": 1.63, "HISS": 1.64, "HSE06, relaxed": 1.63}, "barrier_eV": {"r²SCAN": 1.89, "HSE06": 1.83, "DD-PBE0": 1.79, "HISS": 1.74, "HSE06, relaxed": 1.83}, "barrier's_range_across_methods": {"eV": 0.15, "percent_of_their_mean": 8}, "zero-point_change_eV": 0.03, "rates": {"100 °C": {"prefactor_THz": 6.0, "log10_of_the_rate_per_second": {"r²SCAN": -12.8, "HSE06": -11.9, "DD-PBE0": -11.5, "HISS": -10.8, "HSE06, relaxed": -12.0}, "range_in_decades": 2.0}, "250 °C": {"prefactor_THz": 7.8, "log10_of_the_rate_per_second": {"r²SCAN": -5.3, "HSE06": -4.7, "DD-PBE0": -4.4, "HISS": -3.9, "HSE06, relaxed": -4.8}, "range_in_decades": 1.4}, "400 °C": {"prefactor_THz": 8.8, "log10_of_the_rate_per_second": {"r²SCAN": -1.2, "HSE06": -0.8, "DD-PBE0": -0.5, "HISS": -0.1, "HSE06, relaxed": -0.8}, "range_in_decades": 1.1}}}], "barriers_of_the_other_hops_that_were_found,_in_r²SCAN_at_the_lower_cutoff_eV": [2.24]}], "note_on_the_runs": "A run of rough relaxations has up to four, with the time of all and the steps of the longest.", "run_times": ["rough r²SCAN relaxations of a search, in our DFT code, 6 runs (175 atoms): 96 to 901 s each on 4 vCPUs (AMD EPYC, Intel Xeon).", "rough r²SCAN bands, with their saddles and descents, in our DFT code, 17 runs (175 atoms): 466 to 3,130 s each on 4 vCPUs (AMD EPYC, AMD EPYC 9755, Intel Xeon).", "r²SCAN saddle search and single point, in our DFT code, 2 runs (175 atoms): 281 to 295 s each on 8 vCPUs (AMD EPYC 9755, Intel Xeon).", "single points in HSE06, DD-PBE0, HISS, with the search for lower states, in our DFT code, 4 runs (175 atoms): 39 to 50 s each on one H100.", "HSE06 saddle search and single point, in our DFT code, 2 runs (175 atoms): 25 to 34 s each on one H100.", "r²SCAN relaxation and single point, in our DFT code, 2 runs (175 atoms): 237 to 356 s each on 8 vCPUs (AMD EPYC 9755, Intel Xeon).", "HSE06 relaxation and single point, in our DFT code, 2 runs (175 atoms): 21 to 23 s each on one H100.", "the whole cell's rough r²SCAN force constants, by finite differences, in our DFT code, 3 runs (175 atoms): 173 s each on one H100."]}